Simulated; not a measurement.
{"series": "Adsorption of SiHMe3 on H-ended Si", "what_changes": "the face", "about": "These values are gathered from the members' own records, and the series may have further members that aren't given here. A pair of members is compared in the methods that have both. The methods disagree on it if two put it in opposite orders, each by more than any stated margin, and it's otherwise too close to tell if one is within that margin. Signs are counted likewise. A percentage is null where the mean size is within the margin. Agreement between methods doesn't show that they're right.", "quantities": [{"quantity": "adsorption energy, in eV", "methods_and_checks": ["Plane-wave PAW DFT, with one adsorbate in a periodic slab's cell. A learned potential proposed the poses, r²SCAN+rVV10 relaxed the best, and the other functionals took its lowest structure, which they relaxed again on metals and left as it was elsewhere, so another form may be lower in them. Each value is for the lowest structure found in which the adsorbate stays whole, counted from the clean slab and the free adsorbate, and is negative for binding. A member that reacted in every start, or in effect in its lowest structure, is missing. Reactions weren't searched for and no barrier was calculated, so a member with no remark on a lower product may be only metastable too. Members can also differ in their cell, as each one's coverage shows, and unlike surfaces in their slab's thickness and in how fully they're ended."], "members": [{"member": "Si(100)-(2×1), with one H on each dimer atom", "note": "0.8 per nm²; no bond to the surface; its class is unchecked against measurements", "r²SCAN+rVV10": -0.3, "rev-vdW-DF2": -0.32, "RPBE-D3": -0.31, "HSE06-D3": -0.43, "ωB97M-V": -0.4}, {"member": "Si(110), with one H on each top Si atom", "note": "0.8 per nm²; no bond to the surface; its class is unchecked against measurements", "r²SCAN+rVV10": -0.27, "rev-vdW-DF2": -0.28, "RPBE-D3": -0.29, "HSE06-D3": -0.36, "ωB97M-V": -0.33}, {"member": "Si(111), with one H on each top Si atom", "note": "0.9 per nm²; no bond to the surface; its class is unchecked against measurements", "r²SCAN+rVV10": -0.25, "rev-vdW-DF2": -0.27, "RPBE-D3": -0.28, "HSE06-D3": -0.36, "ωB97M-V": -0.32}], "agreement": {"margin": 0.05, "all methods": {"on_each_member's_sign": {"agree": 3, "disagree": 0}, "on_each_pair's_order": {"agree": 0, "disagree": 0, "too_close_to_tell": 3}}, "rev-vdW-DF2 against r²SCAN+rVV10": {"on_each_member's_sign": {"agree": 3, "disagree": 0}, "on_each_pair's_order": {"agree": 0, "disagree": 0, "too_close_to_tell": 3}, "mean_difference": -0.0167, "mean_absolute_difference_as_percent_of_the_mean_size": 6.1, "mean_absolute_difference_in_changes_between_members_as_percent_of_their_mean_size": null}, "RPBE-D3 against r²SCAN+rVV10": {"on_each_member's_sign": {"agree": 3, "disagree": 0}, "on_each_pair's_order": {"agree": 0, "disagree": 0, "too_close_to_tell": 3}, "mean_difference": -0.02, "mean_absolute_difference_as_percent_of_the_mean_size": 7.3, "mean_absolute_difference_in_changes_between_members_as_percent_of_their_mean_size": null}, "HSE06-D3 against r²SCAN+rVV10": {"on_each_member's_sign": {"agree": 3, "disagree": 0}, "on_each_pair's_order": {"agree": 0, "disagree": 0, "too_close_to_tell": 3}, "mean_difference": -0.11, "mean_absolute_difference_as_percent_of_the_mean_size": 40.2, "mean_absolute_difference_in_changes_between_members_as_percent_of_their_mean_size": null}, "ωB97M-V against r²SCAN+rVV10": {"on_each_member's_sign": {"agree": 3, "disagree": 0}, "on_each_pair's_order": {"agree": 0, "disagree": 0, "too_close_to_tell": 3}, "mean_difference": -0.0767, "mean_absolute_difference_as_percent_of_the_mean_size": 28.0, "mean_absolute_difference_in_changes_between_members_as_percent_of_their_mean_size": null}}}]}